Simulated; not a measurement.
{"title": "Ordered monolayers of R–NH₂ (R = butyl) on bare Cu₂O(111)", "method": "Plane-wave PAW DFT in VASP 6.6.1, at 0 K with no vibrations. rev-vdW-DF2 relaxed the structures, and r²SCAN+rVV10, optB88-vdW and BEEF-vdW are single points on those. The three vdW-DFs use VASP's recommended PAW datasets at 500 eV, and r²SCAN+rVV10 harder ones at 600 eV. The single points have real-space projectors, a dipole correction and on a metal a finer mesh of k-points than the relaxations. Smearing is Gaussian, of 0.15 eV on a metal and otherwise 0.03, and energies are extrapolated to none. At each density, rigid molecules with extended chains were packed from random starts, the learned potential PET-MAD-S with D3 relaxed and varied the best of those, and DFT relaxed the lowest few. The free molecule is the lowest of up to four conformers, with its chain extended. A second search on the potential began from the lowest arrangements of the heads and their protons that it had found with ethyl tails.", "known_errors": "This kind of calculation missed our marks against measured monolayers, each of which was compared at its measured density, or else at the one with the lowest energy per molecule. For 33 layers the change of work function was off by 0.5 to 0.6 eV (69 to 87%, by the functional), mostly too negative, which is about as poor as guessing one value. Only 8 of those were measured from a clean face, and there rev-vdW-DF2 was off by 0.4 eV (56%). The tilts of 22 were off by 23° (109%), mostly too large. The thicknesses of 13 were off by 18%, and the densities of 18 by 19%, both mostly too small. The energies are unchecked. A second, harder search of 55 random layers found a packing over 0.1 eV lower for 3 of them, by up to 0.3 eV (16%). It moved their changes of work function, which depend strongly on the packing, by about 0.14 eV (12%) on average, and by up to 1.6 eV. Finer k-points moved 16 layers' energies by at most 0.02 eV (0.3% on average). The layer is a perfect crystal with at most three molecules in its cell, on a flat face. So small a cell can space the heads unevenly, which overstates a layer's crowding. A real layer has disordered chains, domains and pinholes, and may rebuild the face, as thiolates do on Cu, Ag and Au by binding adatoms. The search started from the stated form of the head, with acidic protons free to move, so another form may be lower. No barrier to forming the layer, or to its falling apart, was calculated. The energies leave out the entropy that a gas loses on binding, and any solvent, so they don't by themselves say which density forms. ", "face": {"name": "bare Cu₂O(111)", "made": "The slab was cut from the bulk crystal, with 4 trilayers, of which the lowest 2 are held. Its back is bare and relaxed. It keeps the lattice constants of r²SCAN+rVV10, and was relaxed again in each layer's own cell.", "reference": "In some cells the clean face takes another form, which in rev-vdW-DF2 lowers its energy by 0.13 eV per nm², and changes its work function by -0.13 eV. The energies and changes of work function all count from that form, whose gain per area and vacuum level are from runs in one such cell.", "caveat": "This is the stoichiometric face, whose singly bonded Cu have sunk sideways, 1.6 Å from their sites, and move easily. A face without them may be more stable, and wasn't tried."}, "molecule": {"formula": "C₄H₁₁N", "smiles": "NCCCC", "R": "butyl"}, "equation": "R–NH₂ → RNH₂*", "notation": "* marks what is on the face, and a negative energy is downhill from the clean face and the gas. A tilt is from the face's normal, and the thickness runs from the clean face's highest atom to each molecule's highest, both other than H, and is averaged over the cell's molecules. The change of work function is that of the vacuum level over the face, against that under the slab. It leaves out band bending.", "layers": [{"molecules_per_nm²": 4.84, "area_per_molecule_Å²": 20.7, "molecules_in_the_cell": 3, "k_points": "2×3", "energy_of_the_equation_per_molecule_eV": {"rev-vdW-DF2": -1.53, "r²SCAN+rVV10": -1.62, "optB88-vdW": -1.71, "BEEF-vdW": -1.22}, "energy_per_area_in_rev-vdW-DF2_eV_per_nm²": -7.4, "change_of_work_function_eV": {"rev-vdW-DF2": -2.37, "r²SCAN+rVV10": -2.39, "optB88-vdW": -2.37, "BEEF-vdW": -2.31}, "tilt_of_each_tail_degrees": [20, 43, 19], "thickness_Å": 5.8, "gauche_bonds_within_the_cell's_tails": 0, "each_molecule's_bonds_to_the_face_Å": ["N–Cu 1.93", "none", "N–Cu 1.94"], "packings_relaxed_with_the_potential": 239, "DFT's_other_packings_above_it_eV_per_molecule": [0.01, 0.04, 0.06], "notes_on_the_results": {"doubts": ["Not every molecule has a bond to the face, going by distances.", "One of the face's Cu has moved by 1.1 Å under the layer, and the values include that change of the face."]}}, {"molecules_per_nm²": 3.23, "area_per_molecule_Å²": 31.0, "molecules_in_the_cell": 1, "k_points": "3×3", "energy_of_the_equation_per_molecule_eV": {"rev-vdW-DF2": -1.89, "r²SCAN+rVV10": -2.01, "optB88-vdW": -2.06, "BEEF-vdW": -1.58}, "energy_per_area_in_rev-vdW-DF2_eV_per_nm²": -6.1, "change_of_work_function_eV": {"rev-vdW-DF2": -2.35, "r²SCAN+rVV10": -2.39, "optB88-vdW": -2.36, "BEEF-vdW": -2.3}, "tilt_of_each_tail_degrees": [60], "thickness_Å": 4.1, "gauche_bonds_within_the_cell's_tails": 0, "each_molecule's_bonds_to_the_face_Å": ["N–Cu 1.94"], "packings_relaxed_with_the_potential": 184, "DFT's_other_packings_above_it_eV_per_molecule": [0.05, 0.08], "notes_on_the_results": {"doubts": ["One of the face's Cu has moved by 1.4 Å under the layer, and the values include that change of the face."]}}], "between_the_densities": {"molecules_per_nm²_with_the_lowest_energy_per_molecule": {"rev-vdW-DF2": 3.23, "r²SCAN+rVV10": 3.23, "optB88-vdW": 3.23, "BEEF-vdW": 3.23}, "one_density_is_within_0.05_eV_of_the_lowest_in_every_method": true, "energy_of_each_added_molecule_eV": {"from 3.23 to 4.84 per nm²": {"rev-vdW-DF2": -0.8, "r²SCAN+rVV10": -0.8, "optB88-vdW": -1.0, "BEEF-vdW": -0.5}}, "note": "An added molecule's energy is a small difference between two layers, which magnifies their errors several times."}, "structure_of_one_layer": {"molecules_per_nm²": 3.23, "cell_Å": [[2.991, -5.181, 0.0], [2.991, 5.181, 0.0], [0.0, 0.0, 36.0]], "atoms_Å": ["O 3.50 1.74 1.00 held", "Cu 0.98 -0.50 2.22 held", "Cu 2.12 2.66 1.72 held", "Cu 1.95 -2.58 1.63 held", "Cu 3.38 0.08 1.69 held", "O 3.50 -1.71 2.11 held", "O 2.84 -4.79 3.47 held", "Cu 3.04 -1.50 3.91 held", "Cu 4.33 1.22 4.16 held", "Cu 1.33 1.23 4.21 held", "Cu 2.77 3.87 4.25 held", "O 2.84 2.11 4.84 held", "O 2.77 -1.36 5.77", "Cu 2.83 2.09 6.68", "Cu 1.29 -0.49 6.52", "Cu 4.26 -0.50 6.51", "Cu 2.78 -3.07 6.53", "O 5.76 0.37 7.22", "O 2.85 2.08 8.53", "Cu 2.87 5.53 9.08", "Cu 4.28 -2.19 9.01", "Cu 4.44 2.95 8.97", "Cu 2.91 0.26 8.95", "O 2.84 -1.37 9.81", "N 0.34 0.27 10.97", "C -0.63 -0.23 11.98", "C -1.64 0.84 12.36", "C -2.71 0.30 13.32", "C -3.65 1.39 13.82", "H 1.19 -0.32 10.95", "H 0.65 1.22 11.23", "H -0.09 -0.57 12.88", "H -1.15 -1.10 11.54", "H -1.11 1.70 12.83", "H -2.12 1.22 11.44", "H -2.21 -0.18 14.19", "H -3.27 -0.50 12.81", "H -4.45 0.98 14.47", "H -3.11 2.15 14.40", "H -4.14 1.92 12.98"]}, "run_times": ["rev-vdW-DF2 relaxation of a molecule in VASP, with the learned potential PET-MAD-S choosing the steps, 2 runs (16 atoms): 189 to 276 s each on 32 vCPUs (AMD EPYC).", "single points of a molecule in VASP, in rev-vdW-DF2, optB88-vdW, BEEF-vdW (16 atoms): 224 s on 32 vCPUs (AMD EPYC).", "single points of a molecule in VASP, in r²SCAN+rVV10 (16 atoms): 197 s on 32 vCPUs (Intel Xeon).", "search over packings with the learned potential PET-MAD-S and D3, 7 runs (78 to 96 atoms): 370 to 670 s each on 32 vCPUs (AMD EPYC, Intel Xeon).", "rev-vdW-DF2 relaxation in VASP, with the learned potential PET-MAD-S choosing the steps, 4 runs (96 atoms): 789 to 1,191 s each on 32 vCPUs (AMD EPYC).", "rev-vdW-DF2 relaxation in VASP, with the learned potential PET-MAD-S choosing the steps, 7 runs (24 to 48 atoms): 468 to 4,913 s each on 16 vCPUs (AMD EPYC, Intel Xeon).", "single points in VASP, in rev-vdW-DF2, optB88-vdW, BEEF-vdW (96 atoms): 1,118 s on 32 vCPUs (Intel Xeon).", "single points in VASP, in r²SCAN+rVV10, 4 runs (24 to 96 atoms): 270 to 774 s each on 32 vCPUs (AMD EPYC).", "single points in VASP, in rev-vdW-DF2, with spin (96 atoms): 489 s on 32 vCPUs (AMD EPYC).", "single points in VASP, in rev-vdW-DF2, optB88-vdW, BEEF-vdW, 3 runs (24 to 48 atoms): 670 to 1,309 s each on 16 vCPUs (AMD EPYC, Intel Xeon).", "search over packings with the learned potential PET-MAD-S and D3, 7 runs (34 to 40 atoms): 113 to 171 s each on 16 vCPUs (AMD EPYC, Intel Xeon).", "single points in VASP, in rev-vdW-DF2, with spin (40 atoms): 471 s on 16 vCPUs (AMD EPYC)."]}